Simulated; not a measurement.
{"material": "Im-3m Nb(100) on Pca2₁ ZrO₂(100)", "family": "metals on semiconductors and insulators", "design": {"substrate": "ZrO2 Pca2_1", "film": "Nb", "fit": 1}, "method": "One abrupt interface between two stoichiometric slabs in vacuum, at 0 K, with the film strained to the substrate. Indices are on the axes of each space group's standard setting. Each crystal was relaxed beforehand in r²SCAN+rVV10 in VASP. The learned potential PET-MAD ranked its faces and endings, and with D3 chose the arrangement, and but for magnetic metals and some other magnets set the film's thinning and inner displacements and each slab's far face, which DFT holds as they are. r²SCAN+rVV10 in our DFT code (PAW, 480 eV, dipole correction) relaxed up to 6 Å on each side of the interface, and the same atoms of each slab alone, for up to three pairs of endings. The values are those of the pair with the highest work of separation less the cost of its two cuts, which is the potential's less what the bare slabs gain in DFT. Band edges are those of the unstrained bulk crystals in HSE06, plus any spin–orbit shift from r²SCAN in VASP, lined up by the atoms' potentials in each slab's middle, and followed to the interface along any field there.", "check_against_measurements": {"summary": "The barriers were compared with published measurements on 249 pairs, whatever face was measured and with a pair's two barriers related by its measured gap, and were 0.45 eV off for electrons and 0.53 for holes (root mean square), with the largest misses on wide gaps. Their differences between two substrates under one metal beat predicting none, though for electrons only narrowly without the gaps of over 5 eV, but those between two metals on one substrate didn't: they were 0.44 eV off against 0.38, though 70% of those measured at 0.2 eV or more had the right sign. The works were compared with those of 62 pairs, mostly from liquid drops on ceramics or glass and then raised by 28% (the median by which the solid metals' calculated surface energies exceed their liquids' measured surface tensions), and were 0.76 J/m² too high on average, most of all on nitrides, SiC and diamond, and their differences were worse than predicting none (1.04 against 0.54 J/m²). The dipole is unchecked. Where two metals' barriers were calculated to differ by 0.65 eV or more, the measured difference was typically a third of that, so a ranking of metals is the calculation's, and may not hold in real contacts. The 25 electron barriers that were calculated at 0.6 eV or less, with 1.5 eV or more for holes, were 0.5 eV too low on average. About a fifth of the library was added after this comparison: most of its magnets, ordered alloys and semimetals, every crystal of over 24 atoms, and those with Pr, Nd or a noble gas. Eleven electron barriers with those metals, seven of them Cr's, were then 0.77 eV off, or 0.43 without Cr on BN, which was 2.2 eV too low. Three more were stopped unfinished.", "properties": {"electron barrier": {"bar": "missed, with an error in a change of substrate of 0.63 eV, against a bar of 0.40 and 1.31 for predicting no change", "least_change_taken_as_resolved": "0.65 eV"}, "hole barrier": {"bar": "missed, with an error in a change of substrate of 0.80 eV, against a bar of 0.40 and 1.71 for predicting no change", "least_change_taken_as_resolved": "0.8 eV"}}, "failed": {"a barrier's change between two metals on one substrate": "an error of 0.44 eV, against a bar of 0.40 and 0.38 for predicting no change", "work of separation": "an error in a change of 1.04 J/m², against a bar of 0.45 and 0.54 for predicting no change"}}, "known_limit": "Against measurements of liquid metals on crystals with a gap, this method's works of separation did worse than predicting no change. They are those of ideal, clean faces, and can be many times the measured ones, above all on diamond, SiC and nitrides.", "warnings": ["Nothing tests how far the two crystals would react in time, or whether this interface could be grown. Other faces, endings or oxygen contents can give very different values."], "caution": "Some of these results are doubtful; see the notes after them.", "substrate": {"formula": "ZrO2", "space_group": "Pca2_1", "lattice_lengths_A": [5.272, 5.064, 5.085], "face": "(100)", "cells_in_the_ending": 1, "outer_planes_before_relaxing": "O, O at 0.5 Å, Zr at 1.1 Å, Zr at 1.4 Å (the cut goes through a plane of O₂, and leaves it partly filled, with O)", "on_the_relaxed_bare_face": "each element's outermost atom lies at a depth of 0.0 Å for O and 0.9 Å for Zr", "hse06_gap_eV": 5.5, "r2scan_rvv10_gap_without_spin_orbit_coupling_eV": 4.39, "spin_orbit_coupling_included": true, "bare_ionisation_energy_eV": 8.52, "bare_electron_affinity_eV": 3.01}, "film": {"formula": "Nb", "space_group": "Im-3m", "lattice_lengths_A": [3.294, 3.294, 3.294], "face": "(100)", "cells_in_the_ending": 1, "outer_planes_before_relaxing": "Nb, Nb at 1.6 Å", "note": "The lattice lengths are the unstrained crystal's, and the bare levels the strained film's.", "bare_work_function_eV": 3.86}, "fit": "5 cells of Nb(100) on 2 of ZrO₂(100), with [02-1] along [011], in 51.5 Å² and 119 atoms; the film is strained by −2.4% and −2.8% in the plane and +3.2% along its normal", "values": {"electron_barrier_eV": 1.4, "hole_barrier_eV": 4.1, "work_of_separation_J_per_m2": 2.41, "shortest_distance_across_A": 2.02, "interface_dipole_eV": -0.56}, "standard_errors": {}, "definitions": {"electron_barrier_eV": "The substrate's conduction edge less the Fermi level.", "hole_barrier_eV": "The Fermi level less the substrate's valence edge.", "work_of_separation_J_per_m2": "The energy to part the interface into two relaxed slabs, with the film still strained.", "shortest_distance_across_A": "The shortest distance between an atom of the substrate and one of the film.", "interface_dipole_eV": "How far joining raises the film's levels against the substrate's, from where a common vacuum level puts them."}, "search": ["the learned potential PET-MAD, with D3's dispersion, relaxed 32 placings, and has a work of separation of 2.63 J/m² for this one", "ZrO₂ ends, before relaxing and in one cell of its face, in O, O at 0.5 Å, Zr at 1.1 Å, Zr at 1.4 Å (the cut goes through a plane of O₂, and leaves it partly filled, with O)"], "other_endings": [], "bonding": "shortest distance across 2.02 Å (Nb–O, the film's atom first); contacts within 1.17 times their covalent radii and 0.7 Å of both atoms' shortest: Nb–O 11.6 per nm² at 2.02–2.20 Å", "structure": {"cell_A": [[5.064, 5.085, 0.0], [-5.064, 5.085, 0.0], [0.0, 0.0, 43.2]], "symbols": "O O Zr Zr O O O O Zr Zr O O O O Zr Zr O O O O Zr Zr O O O O Zr Zr O O O O Zr Zr O O O O Zr Zr O O O O Zr Zr O O O O Zr Zr O O O O Zr Zr O O O O Zr Zr O O O O Zr Zr O O O O Zr Zr O O O O Zr Zr O O Nb Nb Nb Nb Nb Nb Nb Nb Nb Nb Nb Nb Nb Nb Nb Nb Nb Nb Nb Nb Nb Nb Nb Nb Nb Nb Nb Nb Nb Nb Nb Nb Nb Nb Nb", "substrate_atoms": 84, "positions_from_the_learned_potential_A": [[0.03, 8.92, 6.76], [-2.56, 6.23, 6.94], [1.22, 2.55, 7.71], [-1.23, 5.04, 7.87], [2.74, 3.48, 8.57], [0.1, 1.27, 8.82], [0.11, 3.8, 9.36], [-2.3, 5.95, 9.69], [-1.21, 7.63, 10.31], [-3.87, 5.06, 10.6], [2.21, 3.31, 11.19], [-0.18, 6.35, 11.61], [-0.18, 8.89, 11.93], [-2.89, 5.79, 12.4], [1.18, 2.55, 12.94], [-1.18, 5.09, 13.26], [2.89, 3.25, 13.8], [0.19, 1.27, 14.33], [0.19, 3.81, 14.51], [-2.17, 5.79, 15.04], [-1.18, 7.64, 15.57], [-3.88, 5.09, 15.9], [2.17, 3.25, 16.43], [-0.19, 6.36, 16.96], [-0.19, 8.9, 17.15], [-2.89, 5.79, 17.67], [1.18, 2.55, 18.21], [-1.18, 5.09, 18.53], [2.89, 3.25, 19.07], [0.17, 1.25, 19.54], [0.21, 3.79, 19.87], [-2.21, 5.87, 20.34], [-1.18, 7.64, 20.84], [-3.88, 5.09, 21.13], [2.37, 3.42, 22.01], [-0.17, 6.36, 22.22], [-0.14, 8.87, 22.52], [-2.92, 5.9, 23.03], [0.74, 2.17, 23.65], [-1.18, 5.22, 23.79], [1.82, 3.55, 24.79], [-0.62, 0.94, 24.54], [0.03, 3.84, 6.76], [2.51, 6.23, 6.94], [1.22, 7.64, 7.71], [3.83, 5.04, 7.87], [-2.32, 3.48, 8.57], [0.1, 6.35, 8.82], [0.11, 8.89, 9.36], [2.77, 5.95, 9.69], [-1.21, 2.54, 10.31], [1.19, 5.06, 10.6], [-2.86, 3.31, 11.19], [-0.18, 1.26, 11.61], [-0.18, 3.8, 11.93], [2.17, 5.79, 12.4], [1.18, 7.64, 12.94], [3.88, 5.09, 13.26], [-2.17, 3.25, 13.8], [0.19, 6.36, 14.33], [0.19, 8.9, 14.51], [2.89, 5.79, 15.04], [-1.18, 2.55, 15.57], [1.18, 5.09, 15.9], [-2.89, 3.25, 16.43], [-0.19, 1.27, 16.96], [-0.19, 3.81, 17.15], [2.17, 5.79, 17.67], [1.18, 7.64, 18.21], [3.88, 5.09, 18.53], [-2.17, 3.25, 19.07], [0.17, 6.35, 19.62], [0.19, 8.89, 19.83], [2.83, 5.82, 20.31], [-1.21, 2.54, 20.82], [1.18, 5.08, 21.21], [-2.82, 3.35, 21.76], [-0.12, 1.29, 22.01], [-0.19, 3.8, 22.61], [2.25, 5.9, 22.92], [1.29, 7.64, 23.48], [3.4, 4.45, 23.73], [-2.27, 3.56, 24.46], [0.41, 6.22, 24.83], [-1.86, 3.81, 36.44], [-3.89, 4.84, 34.88], [-2.88, 6.87, 33.2], [-3.89, 4.84, 31.5], [-2.87, 6.89, 29.82], [-3.86, 4.82, 28.09], [-2.79, 7.23, 26.43], [0.16, 7.88, 36.44], [3.2, 3.82, 34.88], [4.21, 5.85, 33.2], [3.2, 3.82, 31.5], [4.24, 5.85, 29.8], [3.18, 3.87, 28.18], [-0.68, 0.73, 26.54], [4.22, 5.85, 36.44], [2.19, 6.87, 34.88], [-1.86, 3.82, 33.2], [2.19, 6.87, 31.5], [-1.9, 3.8, 29.78], [2.16, 6.84, 28.04], [-1.93, 3.79, 26.44], [1.18, 4.83, 36.44], [-0.85, 5.85, 34.88], [0.16, 7.89, 33.2], [-0.85, 5.86, 31.5], [0.17, 7.87, 29.82], [-0.9, 5.86, 28.18], [-0.01, 7.64, 26.37], [-2.87, 6.87, 36.44], [0.16, 2.8, 34.88], [1.18, 4.84, 33.2], [0.16, 2.8, 31.5], [1.15, 4.85, 29.79], [0.16, 2.8, 28.12], [0.97, 4.84, 26.33]], "relaxed_positions_A": [[0.03, 8.92, 6.76], [-2.56, 6.23, 6.94], [1.22, 2.55, 7.71], [-1.23, 5.04, 7.87], [2.74, 3.48, 8.57], [0.1, 1.27, 8.82], [0.11, 3.8, 9.36], [-2.3, 5.95, 9.69], [-1.21, 7.63, 10.31], [-3.87, 5.06, 10.6], [2.21, 3.31, 11.19], [-0.18, 6.35, 11.61], [-0.18, 8.89, 11.93], [-2.89, 5.79, 12.4], [1.18, 2.55, 12.94], [-1.18, 5.09, 13.26], [2.89, 3.25, 13.8], [0.19, 1.27, 14.33], [0.19, 3.81, 14.51], [-2.17, 5.79, 15.04], [-1.18, 7.64, 15.57], [-3.88, 5.09, 15.9], [2.17, 3.25, 16.43], [-0.19, 6.36, 16.96], [-0.19, 8.9, 17.15], [-2.89, 5.79, 17.67], [1.18, 2.55, 18.21], [-1.18, 5.09, 18.53], [2.89, 3.25, 19.07], [0.19, 1.25, 19.5], [0.22, 3.79, 19.86], [-2.18, 5.86, 20.3], [-1.16, 7.64, 20.85], [-3.85, 5.07, 21.12], [2.37, 3.36, 22.04], [-0.15, 6.37, 22.21], [-0.13, 8.89, 22.48], [-2.9, 5.79, 22.96], [0.88, 2.17, 23.6], [-1.16, 5.24, 23.84], [1.75, 3.68, 24.77], [-0.56, 0.98, 24.49], [0.03, 3.84, 6.76], [2.51, 6.23, 6.94], [1.22, 7.64, 7.71], [3.83, 5.04, 7.87], [-2.32, 3.48, 8.57], [0.1, 6.35, 8.82], [0.11, 8.89, 9.36], [2.77, 5.95, 9.69], [-1.21, 2.54, 10.31], [1.19, 5.06, 10.6], [-2.86, 3.31, 11.19], [-0.18, 1.26, 11.61], [-0.18, 3.8, 11.93], [2.17, 5.79, 12.4], [1.18, 7.64, 12.94], [3.88, 5.09, 13.26], [-2.17, 3.25, 13.8], [0.19, 6.36, 14.33], [0.19, 8.9, 14.51], [2.89, 5.79, 15.04], [-1.18, 2.55, 15.57], [1.18, 5.09, 15.9], [-2.89, 3.25, 16.43], [-0.19, 1.27, 16.96], [-0.19, 3.81, 17.15], [2.17, 5.79, 17.67], [1.18, 7.64, 18.21], [3.88, 5.09, 18.53], [-2.17, 3.25, 19.07], [0.19, 6.35, 19.59], [0.2, 8.88, 19.8], [2.86, 5.78, 20.3], [-1.18, 2.52, 20.84], [1.2, 5.06, 21.26], [-2.82, 3.3, 21.72], [-0.07, 1.29, 21.98], [-0.19, 3.81, 22.61], [2.27, 5.88, 22.91], [1.3, 7.64, 23.46], [3.45, 4.44, 23.77], [-2.29, 3.57, 24.49], [0.49, 6.23, 24.84], [-1.9, 3.88, 36.44], [-3.93, 4.9, 34.89], [-2.91, 6.93, 33.2], [-3.93, 4.9, 31.5], [-2.89, 6.96, 29.81], [-3.85, 4.86, 28.14], [-2.75, 7.36, 26.37], [0.13, 7.95, 36.44], [3.16, 3.88, 34.89], [4.18, 5.92, 33.2], [3.16, 3.88, 31.5], [4.22, 5.9, 29.83], [3.23, 3.98, 28.15], [-0.6, 0.89, 26.5], [4.18, 5.91, 36.44], [2.15, 6.93, 34.89], [-1.9, 3.88, 33.2], [2.15, 6.94, 31.5], [-1.92, 3.88, 29.83], [2.16, 6.88, 28.1], [-1.88, 3.71, 26.47], [1.14, 4.89, 36.44], [-0.89, 5.92, 34.89], [0.13, 7.95, 33.2], [-0.89, 5.92, 31.5], [0.13, 7.92, 29.83], [-0.94, 5.9, 28.16], [-0.04, 7.67, 26.33], [-2.91, 6.93, 36.44], [0.13, 2.86, 34.89], [1.14, 4.9, 33.2], [0.13, 2.87, 31.5], [1.13, 4.9, 29.77], [0.17, 2.86, 28.19], [0.94, 4.89, 26.36]], "largest_force_eV_per_A": 0.021}, "notes_on_the_results": {"warnings": ["ZrO₂'s bare levels, and so the dipole, are those of its partly filled plane, and may be far from a real surface's. So may the line-up, where the crystals hardly bond.", "The joined cell has rearranged, moving an atom of O in ZrO₂ by 1.3 Å, and another search could end elsewhere."]}, "run_times": ["structure search with the learned potential PET-MAD and D3 (119 atoms): 340 s on 16 vCPUs (AMD EPYC).", "r²SCAN+rVV10 potentials and edges of a bulk crystal in our DFT code (12 atoms): 8 s on 16 vCPUs (Intel Xeon).", "HSE06 band edges of a bulk crystal in our DFT code (12 atoms): 8 s on 16 vCPUs (AMD EPYC).", "r²SCAN+rVV10 relaxation of a slab in our DFT code, 3 runs (35 to 119 atoms): 47 to 332 s each on 16 vCPUs (AMD EPYC, Intel Xeon).", "r²SCAN+rVV10 single point of a slab in our DFT code (119 atoms): 283 s on 60 vCPUs (Intel Xeon).", "r²SCAN+rVV10 single point of a slab in our DFT code (84 atoms): 166 s on 16 vCPUs (Intel Xeon).", "r²SCAN+rVV10 single point of a slab in our DFT code (35 atoms): 192 s on 16 vCPUs (Intel Xeon)."]}